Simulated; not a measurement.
{"series": "Reactions with AlCl3 in the gas: exchange of ligands, by its Al–Cl, at a precursor's N(CH3)2", "what_changes": "the precursor, which may be a fragment of one or the product of its earlier exchanges, and may never have been made", "about": "These values are gathered from the members' own records, and the series may have further members that aren't given here. A pair of members is compared in the methods that have both. The methods disagree on it if two put it in opposite orders, each by more than any stated margin, and it's otherwise too close to tell if one is within that margin. Signs are counted likewise. A percentage is null where the mean size is within the margin. Agreement between methods doesn't show that they're right.", "quantities": [{"quantity": "the reaction's enthalpy at 298 K, in kJ/mol", "methods_and_checks": ["Single points in def2-TZVPD in PySCF, on ωB97X-D3(BJ) structures (or in a few cases ωB97X-V's) that the learned potential OrbMol-v2 proposed, with harmonic thermal terms. Each is one reaction of free molecules in the gas, which was listed by rule, and the pair may react faster in another way. Against measurements on small molecules, ωB97M-V missed three of our five marks. Its reaction enthalpies are off by 7 kJ/mol on average (8%) in 27 cases with no transition metal, which passed, and by 20 (24%) in 14 with one, which missed. Its 16 rates of abstraction are off threefold on average, which passed. Its 12 other rates are off twentyfold, and their changes between like cases by 106%, which missed. The worst are its only two of transition metals: Ti(NMe2)4 with NH3 is ten million times too slow, for no known reason, and Fe(CO)4 with H2, which changes spin, 20,000 times too fast. Its 20 activation energies are off by 7 kJ/mol (42%), which missed. In that order CCSD(T), which lacks that Ti case, is off by 6%, 16%, elevenfold, eightfold and 21%. Four more cases have no calculated rate. Nearly all the rates are of silanes and germanes, and none is of Mo, W, Ru, Rh or Ir, nor of an exchange between centres, a silylation, an addition to an oxo or a transfer of O."], "members": [{"member": "Hf(N(CH3)2)3Cp + AlCl3 → Hf(N(CH3)2)2CpCl + Al(N(CH3)2)Cl2 (Cp is cyclopentadienyl, C5H5)", "note": "Its own record has doubts.", "ωB97M-V": -63.8, "PW6B95-D3(BJ)": -65.9, "PBE0-D3(BJ)": -65.1, "r²SCAN-D4": -64.3}, {"member": "Hf(N(CH3)2)4 + AlCl3 → Hf(N(CH3)2)3Cl + Al(N(CH3)2)Cl2", "note": "Its own record has doubts.", "ωB97M-V": -65.6, "PW6B95-D3(BJ)": -67.8, "PBE0-D3(BJ)": -65.5, "r²SCAN-D4": -67.4}, {"member": "Mo(N(CH3)2)4 + AlCl3 → Mo(N(CH3)2)3Cl + Al(N(CH3)2)Cl2", "note": "Its own record has doubts.", "ωB97M-V": -14.8, "PW6B95-D3(BJ)": -17.7, "PBE0-D3(BJ)": -13.5, "r²SCAN-D4": -13.9}, {"member": "Nb((CH3)3CN)(N(CH3)2)3 + AlCl3 → Nb((CH3)3CN)(N(CH3)2)2Cl + Al(N(CH3)2)Cl2", "note": "Its own record has doubts.", "ωB97M-V": -47.9, "PW6B95-D3(BJ)": -49.1, "PBE0-D3(BJ)": -49.1, "r²SCAN-D4": -49.4}, {"member": "Sb(N(CH3)2)3 + AlCl3 → Sb(N(CH3)2)2Cl + Al(N(CH3)2)Cl2", "note": "Its own record has doubts.", "ωB97M-V": -31.6, "PW6B95-D3(BJ)": -35.2, "PBE0-D3(BJ)": -33.6, "r²SCAN-D4": -33.7}, {"member": "Sc(N(CH3)2)3 + AlCl3 → Sc(N(CH3)2)2Cl + Al(N(CH3)2)Cl2", "note": "Its own record has doubts.", "ωB97M-V": -78.5, "PW6B95-D3(BJ)": -78.7, "PBE0-D3(BJ)": -77.6, "r²SCAN-D4": -77.7}, {"member": "Si(CH3)3(N(CH3)2) + AlCl3 → SiCl(CH3)3 + Al(N(CH3)2)Cl2", "note": "Its own record has doubts.", "ωB97M-V": -4.8, "PW6B95-D3(BJ)": -7.3, "PBE0-D3(BJ)": -7.1, "r²SCAN-D4": -6.8}, {"member": "SiH(N(CH3)2)3 + AlCl3 → SiHCl(N(CH3)2)2 + Al(N(CH3)2)Cl2", "note": "Its own record has doubts.", "ωB97M-V": 9.9, "PW6B95-D3(BJ)": 5.5, "PBE0-D3(BJ)": 7.0, "r²SCAN-D4": 7.6}, {"member": "Sn(N(CH3)2)4 + AlCl3 → Sn(N(CH3)2)3Cl + Al(N(CH3)2)Cl2", "note": "Its own record has doubts.", "ωB97M-V": -46.5, "PW6B95-D3(BJ)": -49.7, "PBE0-D3(BJ)": -50.0, "r²SCAN-D4": -51.0}, {"member": "Ta((CH3)3CN)(N(CH3)2)3 + AlCl3 → Ta((CH3)3CN)(N(CH3)2)2Cl + Al(N(CH3)2)Cl2", "note": "Its own record has doubts.", "ωB97M-V": -40.8, "PW6B95-D3(BJ)": -42.3, "PBE0-D3(BJ)": -43.0, "r²SCAN-D4": -43.7}, {"member": "Ti(N(CH3)2)2Cl2 + AlCl3 → Ti(N(CH3)2)Cl3 + Al(N(CH3)2)Cl2", "note": "Its own record has doubts.", "ωB97M-V": 2.8, "PW6B95-D3(BJ)": 0.4, "PBE0-D3(BJ)": 2.2, "r²SCAN-D4": 1.1}, {"member": "Ti(N(CH3)2)3Cp + AlCl3 → Ti(N(CH3)2)2CpCl + Al(N(CH3)2)Cl2 (Cp is cyclopentadienyl, C5H5)", "note": "Its own record has doubts.", "ωB97M-V": -55.3, "PW6B95-D3(BJ)": -57.5, "PBE0-D3(BJ)": -56.2, "r²SCAN-D4": -54.3}, {"member": "Ti(N(CH3)2)4 + AlCl3 → Ti(N(CH3)2)3Cl + Al(N(CH3)2)Cl2", "ωB97M-V": -56.8, "PW6B95-D3(BJ)": -59.4, "PBE0-D3(BJ)": -56.5, "r²SCAN-D4": -58.7}, {"member": "V(N(CH3)2)4 + AlCl3 → V(N(CH3)2)3Cl + Al(N(CH3)2)Cl2", "note": "Its own record has doubts.", "ωB97M-V": -28.1, "PW6B95-D3(BJ)": -31.4, "PBE0-D3(BJ)": -29.0, "r²SCAN-D4": -29.0}, {"member": "Zr(N(CH3)2)4 + AlCl3 → Zr(N(CH3)2)3Cl + Al(N(CH3)2)Cl2", "note": "Its own record has doubts.", "ωB97M-V": -69.5, "PW6B95-D3(BJ)": -71.6, "PBE0-D3(BJ)": -68.5, "r²SCAN-D4": -70.2}], "agreement": {"margin": 4.0, "all methods": {"on_each_member's_sign": {"agree": 14, "disagree": 0, "too_close_to_tell": 1}, "on_each_pair's_order": {"agree": 98, "disagree": 0, "too_close_to_tell": 7}}, "PW6B95-D3(BJ) against ωB97M-V": {"on_each_member's_sign": {"agree": 14, "disagree": 0, "too_close_to_tell": 1}, "on_each_pair's_order": {"agree": 100, "disagree": 0, "too_close_to_tell": 5}, "mean_difference": -2.43, "mean_absolute_difference_as_percent_of_the_mean_size": 5.9, "mean_absolute_difference_in_changes_between_members_as_percent_of_their_mean_size": 3.6}, "PBE0-D3(BJ) against ωB97M-V": {"on_each_member's_sign": {"agree": 14, "disagree": 0, "too_close_to_tell": 1}, "on_each_pair's_order": {"agree": 99, "disagree": 0, "too_close_to_tell": 6}, "mean_difference": -0.947, "mean_absolute_difference_as_percent_of_the_mean_size": 3.5, "mean_absolute_difference_in_changes_between_members_as_percent_of_their_mean_size": 5.4}, "r²SCAN-D4 against ωB97M-V": {"on_each_member's_sign": {"agree": 14, "disagree": 0, "too_close_to_tell": 1}, "on_each_pair's_order": {"agree": 99, "disagree": 0, "too_close_to_tell": 6}, "mean_difference": -1.34, "mean_absolute_difference_as_percent_of_the_mean_size": 4.1, "mean_absolute_difference_in_changes_between_members_as_percent_of_their_mean_size": 5.3}}}, {"quantity": "the enthalpy of the fastest path's highest saddle over the free reactants at 298 K, in kJ/mol", "methods_and_checks": ["Single points in def2-TZVPD in PySCF, on ωB97X-D3(BJ) structures (or in a few cases ωB97X-V's) that the learned potential OrbMol-v2 proposed, with harmonic thermal terms. Each is one reaction of free molecules in the gas, which was listed by rule, and the pair may react faster in another way. Against measurements on small molecules, ωB97M-V missed three of our five marks. Its reaction enthalpies are off by 7 kJ/mol on average (8%) in 27 cases with no transition metal, which passed, and by 20 (24%) in 14 with one, which missed. Its 16 rates of abstraction are off threefold on average, which passed. Its 12 other rates are off twentyfold, and their changes between like cases by 106%, which missed. The worst are its only two of transition metals: Ti(NMe2)4 with NH3 is ten million times too slow, for no known reason, and Fe(CO)4 with H2, which changes spin, 20,000 times too fast. Its 20 activation energies are off by 7 kJ/mol (42%), which missed. In that order CCSD(T), which lacks that Ti case, is off by 6%, 16%, elevenfold, eightfold and 21%. Four more cases have no calculated rate. Nearly all the rates are of silanes and germanes, and none is of Mo, W, Ru, Rh or Ir, nor of an exchange between centres, a silylation, an addition to an oxo or a transfer of O."], "members": [{"member": "Si(CH3)3(N(CH3)2) + AlCl3 → SiCl(CH3)3 + Al(N(CH3)2)Cl2", "note": "Its own record has doubts.", "ωB97M-V": -14.9, "PW6B95-D3(BJ)": -19.4, "PBE0-D3(BJ)": -17.2, "r²SCAN-D4": -14.0}, {"member": "Ti(N(CH3)2)3Cp + AlCl3 → Ti(N(CH3)2)2CpCl + Al(N(CH3)2)Cl2 (Cp is cyclopentadienyl, C5H5)", "note": "Its own record has doubts.", "ωB97M-V": -130.2, "PW6B95-D3(BJ)": -137.8, "PBE0-D3(BJ)": -129.0, "r²SCAN-D4": -124.2}], "agreement": {"margin": 4.0, "all methods": {"on_each_member's_sign": {"agree": 2, "disagree": 0}, "on_each_pair's_order": {"agree": 1, "disagree": 0}}, "PW6B95-D3(BJ) against ωB97M-V": {"on_each_member's_sign": {"agree": 2, "disagree": 0}, "on_each_pair's_order": {"agree": 1, "disagree": 0}, "mean_difference": -6.05, "mean_absolute_difference_as_percent_of_the_mean_size": 8.3, "mean_absolute_difference_in_changes_between_members_as_percent_of_their_mean_size": 2.7}, "PBE0-D3(BJ) against ωB97M-V": {"on_each_member's_sign": {"agree": 2, "disagree": 0}, "on_each_pair's_order": {"agree": 1, "disagree": 0}, "mean_difference": -0.55, "mean_absolute_difference_as_percent_of_the_mean_size": 2.4, "mean_absolute_difference_in_changes_between_members_as_percent_of_their_mean_size": 3.0}, "r²SCAN-D4 against ωB97M-V": {"on_each_member's_sign": {"agree": 2, "disagree": 0}, "on_each_pair's_order": {"agree": 1, "disagree": 0}, "mean_difference": 3.45, "mean_absolute_difference_as_percent_of_the_mean_size": 4.8, "mean_absolute_difference_in_changes_between_members_as_percent_of_their_mean_size": 4.4}}}]}